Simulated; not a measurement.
{"material": "Pm-3m PbTiO₃(100) on Fm-3m LiBr(100)", "family": "junctions of semiconductors and insulators", "design": {"substrate": "LiBr", "film": "PbTiO3 Pm-3m", "fit": 1}, "method": "One abrupt interface between two stoichiometric slabs in vacuum, at 0 K, with the film strained to the substrate. Indices are on the axes of each space group's standard setting. Each crystal was relaxed beforehand in r²SCAN+rVV10 in VASP. The learned potential PET-MAD ranked its faces and endings, and with D3 chose the arrangement, and but for magnetic metals and some other magnets set the film's thinning and inner displacements and each slab's far face, which DFT holds as they are. r²SCAN+rVV10 in our DFT code (PAW, 480 eV, dipole correction) relaxed up to 6 Å on each side of the interface, and the same atoms of each slab alone, for up to three pairs of endings. The values are those of the pair with the highest work of separation less the cost of its two cuts, which is the potential's less what the bare slabs gain in DFT. Band edges are those of the unstrained bulk crystals in HSE06, plus any spin–orbit shift from r²SCAN in VASP, lined up by the atoms' potentials in each slab's middle, and followed to the interface along any field there.", "check_against_measurements": {"summary": "The valence offsets were compared with published measurements on 103 pairs, whatever face was measured, and the conduction offsets on 40, many of them derived from measured gaps. They were 0.91 and 0.93 eV off (root mean square). Half of the valence offsets were within 0.38 eV, but 19 missed by over 1 eV, and the worst by 3.9 eV. Sorted afterwards, those with a face that is said to be made neutral by a partly filled plane, or with a warning of a field, did no better than predicting no change, and those with a gap of over 6 eV were about 1.2 eV off. The work and the dipole are unchecked. About a fifth of the library was added after this comparison: most of its magnets, ordered alloys and semimetals, every crystal of over 24 atoms, and those with Pr, Nd or a noble gas.", "properties": {"valence offset": {"bar": "missed, with a mean error in a change of 0.92 eV, against a bar of 0.35 and 1.76 for predicting no change", "least_change_taken_as_resolved": "0.95 eV"}, "conduction offset": {"bar": "missed, with a mean error in a change of 0.70 eV, against a bar of 0.35 and 1.42 for predicting no change", "least_change_taken_as_resolved": "0.95 eV"}}}, "known_limit": "Our DFT code often warns that a k-mesh, which is shifted off Γ, lacks the crystal's symmetry. For 107 bulk crystals with that warning, the HSE06 gaps were within 0.1 eV of VASP's. Its effect on the slabs is untested.", "warnings": ["Nothing tests how far the two crystals would react in time, or whether this interface could be grown. Other faces, endings or oxygen contents can give very different values."], "substrate": {"formula": "LiBr", "space_group": "Fm-3m", "lattice_lengths_A": [5.442, 5.442, 5.442], "face": "(100)", "cells_in_the_ending": 1, "outer_planes_before_relaxing": "LiBr, LiBr at 2.7 Å", "on_the_relaxed_bare_face": "each element's outermost atom lies at a depth of 0.0 Å for Br and 0.2 Å for Li", "hse06_gap_eV": 6.13, "r2scan_rvv10_gap_without_spin_orbit_coupling_eV": 5.91, "spin_orbit_coupling_included": true, "bare_ionisation_energy_eV": 7.13, "bare_electron_affinity_eV": 0.99}, "film": {"formula": "PbTiO3", "space_group": "Pm-3m", "lattice_lengths_A": [3.93, 3.93, 3.93], "face": "(100)", "cells_in_the_ending": 1, "outer_planes_before_relaxing": "TiO₂, PbO at 2.0 Å", "on_the_relaxed_bare_face": "each element's outermost atom lies at a depth of 0.0 Å for O, 0.2 Å for Ti and 1.9 Å for Pb", "note": "The lattice lengths are the unstrained crystal's, and the bare levels the strained film's.", "hse06_gap_eV": 2.71, "r2scan_rvv10_gap_without_spin_orbit_coupling_eV": 1.91, "spin_orbit_coupling_included": true, "bare_ionisation_energy_eV": 6.37, "bare_electron_affinity_eV": 3.66}, "fit": "1 cell of PbTiO₃(100) on 1 of LiBr(100), with [001] along [011], in 14.8 Å² and 39 atoms; the film is strained by −2.1% and −2.1% in the plane and +1.9% along its normal", "values": {"valence_offset_eV": -0.7, "conduction_offset_eV": -4.12, "work_of_separation_J_per_m2": 0.81, "shortest_distance_across_A": 2.19, "interface_dipole_eV": -1.46, "alignment": "staggered (type II), with the lower conduction edge in PbTiO₃ and the higher valence edge in LiBr"}, "standard_errors": {}, "definitions": {"valence_offset_eV": "The film's valence edge less the substrate's.", "conduction_offset_eV": "The film's conduction edge less the substrate's.", "work_of_separation_J_per_m2": "The energy to part the interface into two relaxed slabs, with the film still strained.", "shortest_distance_across_A": "The shortest distance between an atom of the substrate and one of the film.", "interface_dipole_eV": "How far joining raises the film's levels against the substrate's, from where a common vacuum level puts them."}, "search": ["the learned potential PET-MAD, with D3's dispersion, relaxed 32 placings of 2 pairs of endings, and has a work of separation of 0.87 J/m² for this one", "LiBr ends, before relaxing and in one cell of its face, in LiBr, LiBr at 2.7 Å", "PbTiO₃ ends, before relaxing and in one cell of its face, in TiO₂, PbO at 2.0 Å"], "other_endings": ["in the same DFT with PbTiO₃ ending in PbO, TiO₂ at 2.0 Å, which ranks 0.39 J/m² behind: valence offset −0.31 eV, conduction offset −3.74 eV, dipole −2.39 eV and work of separation 0.42 J/m², with a bare ionisation energy of 5.05 eV for PbTiO₃ and O–Li nearest across (its joined cell's furthest atom, of Li, moved 0.75 Å)"], "bonding": "shortest distance across 2.19 Å (O–Li, the film's atom first); contacts within 1.17 times their covalent radii and 0.7 Å of both atoms' shortest: O–Li 6.8 per nm² at 2.19 Å, Ti–Br 6.8 per nm² at 2.62 Å", "structure": {"cell_A": [[3.848, 0.0, 0.0], [0.0, 3.848, 0.0], [0.0, 0.0, 50.4]], "symbols": "Li Br Li Br Li Br Li Br Li Br Li Br Li Br Pb O Ti O O Pb O Ti O O Pb O Ti O O Pb O Ti O O Pb O Ti O O", "substrate_atoms": 14, "positions_from_the_learned_potential_A": [[0.0, 0.0, 6.96], [1.93, 1.92, 6.73], [1.94, 1.93, 9.44], [0.0, 3.84, 9.52], [0.0, 0.0, 12.21], [1.92, 1.92, 12.21], [1.92, 1.92, 14.93], [0.0, 0.0, 14.93], [0.0, 0.0, 17.65], [1.92, 1.92, 17.65], [1.93, 1.93, 20.27], [0.01, 3.84, 20.36], [3.52, 0.0, 24.19], [1.93, 1.92, 23.16], [0.34, 0.01, 43.67], [1.76, 1.92, 43.67], [1.98, 1.93, 41.77], [1.75, 3.84, 41.77], [3.77, 1.91, 41.72], [0.13, 0.01, 39.69], [1.81, 1.91, 39.71], [1.88, 1.92, 37.72], [1.88, 3.84, 37.72], [3.81, 1.92, 37.72], [3.81, 3.84, 35.72], [1.88, 1.92, 35.72], [1.88, 1.92, 33.72], [1.88, 3.84, 33.72], [3.81, 1.92, 33.72], [3.81, 3.84, 31.71], [1.88, 1.92, 31.71], [1.83, 1.92, 29.75], [1.96, 3.84, 29.72], [3.84, 1.92, 29.74], [3.61, 3.85, 27.7], [1.96, 1.92, 27.72], [1.79, 1.92, 25.77], [2.01, 3.84, 25.72], [0.01, 1.91, 25.7]], "relaxed_positions_A": [[0.0, 0.0, 6.96], [1.93, 1.92, 6.73], [1.94, 1.93, 9.44], [0.0, 3.84, 9.52], [0.0, 0.0, 12.21], [1.92, 1.92, 12.21], [1.92, 1.92, 14.93], [0.0, 0.0, 14.93], [0.0, 0.0, 17.65], [1.92, 1.92, 17.65], [1.92, 1.92, 20.24], [-0.0, 3.85, 20.39], [3.53, 0.0, 24.18], [1.92, 1.92, 23.19], [0.34, 0.01, 43.71], [1.76, 1.92, 43.71], [1.98, 1.93, 41.81], [1.75, 3.84, 41.8], [3.77, 1.91, 41.76], [0.12, 0.01, 39.73], [1.81, 1.91, 39.75], [1.88, 1.92, 37.76], [1.88, 3.84, 37.76], [3.8, 1.92, 37.76], [3.8, 3.84, 35.76], [1.88, 1.92, 35.76], [1.88, 1.92, 33.75], [1.88, 3.84, 33.75], [3.8, 1.92, 33.75], [3.8, 3.84, 31.75], [1.88, 1.92, 31.75], [1.84, 1.92, 29.77], [1.93, 3.84, 29.76], [3.83, 1.92, 29.77], [3.66, 3.85, 27.72], [1.94, 1.92, 27.75], [1.8, 1.92, 25.8], [2.0, 3.84, 25.75], [-0.0, 1.91, 25.74]], "largest_force_eV_per_A": 0.054}, "run_times": ["structure search with the learned potential PET-MAD and D3 (39 atoms): 156 s on 16 vCPUs (AMD EPYC).", "r²SCAN+rVV10 potentials and edges of a bulk crystal in our DFT code, 2 runs (2 to 5 atoms): 5 to 7 s each on 16 vCPUs (AMD EPYC).", "HSE06 band edges of a bulk crystal in our DFT code, 2 runs (2 to 5 atoms): 5 s each on 16 vCPUs (AMD EPYC).", "r²SCAN+rVV10 relaxation of a slab in our DFT code, 6 runs (14 to 39 atoms): 14 to 127 s each on 16 vCPUs (AMD EPYC, Intel Xeon).", "r²SCAN+rVV10 single point of a slab in our DFT code, 5 runs (14 to 39 atoms): 5 to 100 s each on 16 vCPUs (AMD EPYC, Intel Xeon)."]}